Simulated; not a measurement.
{"title": "Diffusion of Ru through ZrN, as an interstitial", "series": ["Guests in ZrN, between the sites", "Ru in conducting nitrides, between the sites"], "method": "Plane-wave PAW DFT in our DFT code, in a neutral periodic cell of the ideal crystal, of fixed size, at 0 K, with no zero-point energy or spin–orbit coupling. The learned potential PET-OMat-S 1.0 proposed starting structures, and gives none of the values. r²SCAN relaxed them with quicker settings: a 2×2×2 k-mesh, a smearing of 0.2 eV, coarser grids, larger cores for a host's late metals, and plane waves that fade out around 390 eV. r²SCAN's energies are single points at those structures, on a 6×6×6 mesh (interpolated from a coarser one) with that cutoff at 510 eV and a search for lower electronic and magnetic states, and are extrapolated from a smearing of 0.1 eV to none. PBEsol, RPBE and optB86b-vdW gave single points on the coarse mesh, with spin only where r²SCAN has moments and with those structures stretched to each one's own lattice, and take r²SCAN's correction for the mesh. HSE06 did likewise at r²SCAN's lattice, for r²SCAN's lowest form and highest saddle alone, though a hybrid on so coarse a mesh is unreliable in a conductor.", "search": "The potential found 7 forms and tried 74 paths between them. r²SCAN then made 22 relaxations, screened the saddles that could matter by single points, and made 10 climbing-image elastic bands, from bent starts. No saddle's vibrations were calculated. The search lets the guest push out a host atom that stays near, but adds no other defect to the ideal crystal. This is diffusion through the perfect lattice, while in a real film grain boundaries are often much faster.", "definitions": "The migration barrier is the highest saddle of the lowest path found on which the guest can travel without end, over the defect's lowest form. The highest saddle over the guest's own element is the solution energy plus the barrier. The guest comes from hexagonal close-packed Ru. A relaxation volume is by how much the defect would swell a free crystal, and directions are on the conventional cell's three axes.", "known_errors": "Interstitials' barriers in compounds haven't been checked against measurements. In tests, a final mesh 1.6 times as dense moved 9 barriers by 0.01 eV on average (0.4% of their size, and 0.03 eV at most), and 21 vacancies' formation energies by 0.03 eV on average (1.4% of their size, and 0.13 eV at most). Cells of twice the size moved 14 barriers by 0.09 eV on average (3.0% of their size, and 0.39 eV at most), and 12 vacancies' formation energies by 0.07 eV on average (2.3% of their size, and 0.29 eV at most). VASP in our DFT code's place moved 7 barriers by 0.01 eV on average (0.3% of their size, and 0.02 eV at most), and 4 vacancies' formation energies by 0.01 eV on average (0.3% of their size, and 0.02 eV at most). The search can miss a lower path or form. Of 53 routes that a test searched again, twice as hard and with other potentials, 4 ended with a saddle or a resting form over 0.1 eV lower, and 2 with one that much higher, by up to 23% of the barrier. ", "host": {"name": "ZrN", "structure": "rock salt", "space_group": "Fm-3m (225)", "r²SCAN lattice constants, Å": [4.586, 4.586, 4.586], "r²SCAN bulk modulus, GPa": 262, "supercell": "128 sites, at least 12.97 Å from their images", "formation energy, eV per atom": {"r²SCAN": -1.94, "PBEsol": -1.94, "RPBE": -1.54, "optB86b-vdW": -1.95}, "r²SCAN mean Bader charges, e": {"Zr": 1.98, "N": -1.98}, "r²SCAN chemical potentials, in eV from the pure elements'": {"Zr-rich (where N vacancies cost nothing)": {"Zr": -0.4, "N": -3.48}, "N-rich (where Zr vacancies cost nothing)": {"Zr": -2.62, "N": -1.26}}}, "values": {"migration barrier, eV": {"r²SCAN": 0.15, "PBEsol": 0.27, "RPBE": 0.16, "optB86b-vdW": 0.2, "HSE06": 0.19}, "solution energy, eV": {"r²SCAN": 8.51, "PBEsol": 8.74, "RPBE": 8.22, "optB86b-vdW": 8.61}, "highest saddle over the guest's own element, eV": {"r²SCAN": 8.65, "PBEsol": 9.01, "RPBE": 8.38, "optB86b-vdW": 8.81}, "directions": "That barrier is for travel in all three dimensions.", "agreement": "r²SCAN, PBEsol, RPBE and optB86b-vdW put the migration barrier from 0.15 to 0.27 eV, a spread of 80% of r²SCAN's value."}, "rates": {"about": "Each is log₁₀ of a rate in s⁻¹, as ν exp(−E/kT) with that functional's energy. ν is 0.97 THz, the frequency in a sine-shaped well of the limiting hop's r²SCAN height, length and mass. That leaves out the entropy and the number of equivalent hops, which can add two or more decades, and an error of 0.1 eV is 0.75 decades at 400 °C. Where the barrier is under a few kT, this law doesn't hold.", "one interstitial's passages over the highest saddle": {"100 °C": {"r²SCAN": 10.0, "PBEsol": 8.3, "RPBE": 9.8, "optB86b-vdW": 9.2}, "400 °C": {"r²SCAN": 10.9, "PBEsol": 9.9, "RPBE": 10.8, "optB86b-vdW": 10.5}, "800 °C": {"r²SCAN": 11.3, "PBEsol": 10.7, "RPBE": 11.2, "optB86b-vdW": 11.0}}}, "the lowest form, in r²SCAN": {"form": "The guest lies off the sites, 1.22 Å from the nearest. Empty or shared site: Zr (1.2 Å from the guest). An atom of Zr (2.2 Å from the guest) lies off the sites, 2.09 Å from an atom of N.", "guest's nearest atoms' distances, Å": {"N": [2.05, 2.06, 2.06], "Zr": [2.18, 2.53, 2.53, 2.54]}, "guest's Bader charge, e": -0.14, "guest's Bader volume, Å³": 14.3, "guest's moment, μB": 0.0, "relaxation volume, Å³": 23.1, "atoms around the guest (x y z from it, Å)": "N -1.80 0.70 0.69; N 0.70 -1.81 0.69; N 0.70 0.69 -1.81; Zr 1.27 1.26 1.25; Zr -1.71 -1.72 0.74; Zr -1.71 0.75 -1.72; Zr 0.75 -1.71 -1.72; N -1.63 -1.64 -1.65; N 0.75 0.75 3.21; N 0.75 3.22 0.74; N 3.23 0.74 0.74; Zr -1.56 0.70 2.96; Zr 0.71 -1.57 2.96; Zr -1.56 2.97 0.70; Zr 0.71 2.97 -1.57; Zr 2.98 -1.57 0.70; Zr 2.98 0.70 -1.58"}, "the highest saddle, in r²SCAN": {"on a hop in which": "the guest moves 2.46 Å", "guest's nearest atoms' distances, Å": {"N": [1.99, 1.99], "Zr": [2.14, 2.31]}, "guest's Bader charge, e": -0.41, "guest's Bader volume, Å³": 14.5, "guest's moment, μB": 0.0, "relaxation volume, Å³": 24.3, "atoms around the guest (x y z from it, Å)": "N -1.15 -1.63 0.00; N 1.63 1.15 0.00; Zr -1.51 1.51 0.00; Zr 1.64 -1.63 0.00; Zr -0.97 -1.29 2.25; Zr 1.29 0.97 -2.25; Zr -0.98 -1.29 -2.24; Zr 1.29 0.98 2.24; N -1.10 1.10 2.34; N -1.10 1.10 -2.34; N 1.38 -1.37 2.32; N 1.37 -1.37 -2.32"}, "path": {"about": "Energies here are r²SCAN's with the quicker settings, over form A, which is the lowest with the final ones. These hops can be repeated without end, and each round advances the guest by 2.29 Å along [0 1 0] on average.", "forms": {"A": {"energy, eV": 0.0, "form": "The guest lies off the sites, 1.22 Å from the nearest. Empty or shared site: Zr (1.2 Å from the guest). An atom of Zr (2.2 Å from the guest) lies off the sites, 2.09 Å from an atom of N."}}, "hops": [{"from": "A", "to": "A", "in which": "the guest moves 2.46 Å", "top, eV": 0.12}]}, "run_times": ["r²SCAN relaxation of the perfect supercell, in our DFT code (128 atoms): 57 s on 16 vCPUs (AMD EPYC).", "r²SCAN single points at the full cutoff, on the fine mesh with a search for lower electronic states, and on the coarse mesh, in our DFT code, 4 runs (128 to 129 atoms): 1,096 to 2,833 s each on 16 vCPUs (Intel Xeon).", "single points in PBEsol, RPBE, optB86b-vdW, in our DFT code, 2 runs (128 to 129 atoms): 121 to 671 s each on 8 vCPUs (AMD EPYC, Intel Xeon).", "relaxations of a reference crystal or molecule in each functional, in our DFT code, 8 runs (2 atoms): 6 to 17 s each on 8 vCPUs (AMD EPYC).", "a search for forms and paths with the learned potential PET-OMat-S 1.0, which only proposes structures (129 atoms): 2,895 s on 8 vCPUs (AMD EPYC).", "a stretch of the search for the lowest path, which is many r²SCAN relaxations and elastic bands, in our DFT code, 4 runs (129 atoms): 1,987 to 3,644 s each on 16 vCPUs (AMD EPYC, Intel Xeon).", "single points in HSE06, in our DFT code (129 atoms): 51 s on one H200."]}